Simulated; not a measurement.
{"material": "a (110) superlattice of perovskite SrTiO₃ and CaTiO₃, with 1 and 3 planes of cations in turn, stress-free", "wanted": "its energy against competing phases", "series": ["a (110) superlattice of perovskite SrTiO₃ and another oxide, with 1 and 3 planes of cations in turn, stress-free: that oxide changes", "a (110) superlattice of perovskite SrTiO₃ and CaTiO₃, stress-free: the number of planes of each changes", "a (hkl) superlattice of perovskite SrTiO₃ and CaTiO₃, with 1 and 3 planes of cations in turn, stress-free: the layers' plane changes"], "method": "Plane-wave PAW DFT in VASP 6.6.1 (a patched build, r10), at 0 K and without spin, in a neutral periodic cell, Sr₄Ca₁₂Ti₁₆O₄₈. It has a cutoff of 600 eV, mostly the GW potentials, a correction for Pulay stress, and 4 k-points, moved a quarter of a step off Γ. The learned potential PET-MAD searched for distortions from 34 shaken starts, and PBEsol relaxed its lowest 3 minima and went on from the lowest. Each functional relaxed the atoms and the lattice itself, and went on downhill wherever a vibration at Γ was unstable, alone or with a strain, whose stiffness was taken from the learned potential. So only distortions with this cell's period were tried. Each other phase has its own search and relaxations, in a cell and on a k-mesh of its own. HSE06's energies are for the r²SCAN+rVV10 structures, as PBEsol's on a fine k-mesh plus the hybrid's change from it on a coarse one.", "definitions": "A formula unit is that of the undoped host, SrTiO₃, with its share of any added or missing atoms. Energies have no zero-point or thermal part, and no surfaces. A cell's framework is the bonds of the cations on Ti's sites, up to 1.3 times each one's mean length. The cell counts as its phase while it keeps most of the ideal framework's bonds, gains few others, and keeps roughly its shape, so it may be tilted, distorted, or rebuilt around a dopant. Coordinations are Hoppe's effective ones. Other compounds of these elements, which weren't tried, may lie lower.", "known_errors": ["These energies have no check against measurements for such oxides.", "No superlattice has a check against measurements.", "In four cases, finer k-meshes moved these energies by up to 1.5 meV per formula unit (6% of that difference), and HSE06's by up to 4 meV (1% of that one).", "The learned potential slightly favours polar forms. Of the first 135 cells that were searched again from another seed, two ended lower, by 1 and 4 meV per formula unit. "], "a_formula_unit_could_split_into": {"perovskite SrTiO₃": 0.25, "perovskite CaTiO₃": 0.75}, "its energy over the compounds into which it could split, in meV per formula unit": {"r²SCAN+rVV10": 48.9, "PBEsol": 42.1, "LDA": 54.8, "HSE06": 38.2, "methods_agree_on_the_sign": "yes"}, "each_phase_in_r²SCAN+rVV10": {"perovskite": {"space_group": "Pcc2", "a_b_c_A": [3.825, 3.825, 3.874], "volume_per_formula_unit_A3": 56.69, "mean_bond_A_and_coordination": {"Sr": [2.666, 10.3], "Ca": [2.483, 7.8], "Ti": [1.941, 5.7]}, "framework's_bonds": {"ideal": 96, "lost": 0, "new": 0}, "largest_shift_from_an_ideal_site_A": 0.43, "HSE06_gap_eV": 3.92}, "perovskite SrTiO₃": {"space_group": "Cc", "a_b_c_A": [3.899, 3.899, 3.894], "volume_per_formula_unit_A3": 59.2, "mean_bond_A_and_coordination": {"Sr": [2.743, 11.7], "Ti": [1.949, 5.9]}, "framework's_bonds": {"ideal": 24, "lost": 0, "new": 0}, "largest_shift_from_an_ideal_site_A": 0.13, "HSE06_gap_eV": 3.49}, "perovskite CaTiO₃": {"space_group": "Pnma", "a_b_c_A": [3.813, 3.813, 3.802], "volume_per_formula_unit_A3": 55.25, "mean_bond_A_and_coordination": {"Ca": [2.462, 7.7], "Ti": [1.953, 6.0]}, "framework's_bonds": {"ideal": 24, "lost": 0, "new": 0}, "largest_shift_from_an_ideal_site_A": 0.44, "HSE06_gap_eV": 3.97}}, "run_times": ["a search with the learned potential PET-MAD, 3 runs (20 to 80 atoms): 93 to 659 s each on 16 vCPUs (AMD EPYC).", "PBEsol relaxation in VASP, 5 runs (80 atoms): 763 to 1,723 s each on 32 vCPUs (AMD EPYC, Intel Xeon).", "PBEsol forces on displaced atoms in VASP, 16 runs (80 atoms): 2,432 to 4,508 s each on 32 vCPUs (AMD EPYC, Intel Xeon).", "r²SCAN+rVV10 relaxation in VASP (80 atoms): 2,717 s on 32 vCPUs (AMD EPYC).", "perturbation theory in VASP, with no result as it ran out of memory: 7,087 s on 32 vCPUs (AMD EPYC).", "PBEsol permittivity and Born charges by perturbation theory in VASP, 2 runs (80 atoms): 6,592 to 18,762 s each on 32 vCPUs (AMD EPYC).", "r²SCAN+rVV10 forces on displaced atoms in VASP, 12 runs (80 atoms): 1,355 to 3,278 s each on 32 vCPUs (AMD EPYC, Intel Xeon).", "r²SCAN+rVV10 relaxation under constant forces in VASP (80 atoms): 3,804 s on 32 vCPUs (AMD EPYC).", "r²SCAN+rVV10 levels on a fine mesh in VASP (80 atoms): 1,479 s on 32 vCPUs (AMD EPYC).", "PBEsol relaxation under constant forces in VASP, 2 runs (80 atoms): 803 to 1,223 s each on 32 vCPUs (AMD EPYC, Intel Xeon).", "PBEsol levels on a fine mesh in VASP, 2 runs (80 atoms): 1,157 to 1,434 s each on 32 vCPUs (AMD EPYC).", "LDA relaxation in VASP, 2 runs (80 atoms): 859 to 1,273 s each on 32 vCPUs (AMD EPYC, Intel Xeon).", "LDA forces on displaced atoms in VASP, 4 runs (80 atoms): 722 to 2,617 s each on 32 vCPUs (AMD EPYC, Intel Xeon).", "LDA permittivity and Born charges by perturbation theory in VASP (80 atoms): 6,021 s on 32 vCPUs (AMD EPYC).", "LDA relaxation under constant forces in VASP (80 atoms): 1,160 s on 32 vCPUs (Intel Xeon).", "LDA levels on a fine mesh in VASP (80 atoms): 1,252 s on 32 vCPUs (AMD EPYC).", "HSE06 single point in VASP, 3 runs (20 to 80 atoms): 371 to 1,822 s each on 32 vCPUs (AMD EPYC, Intel Xeon).", "dielectric-dependent hybrid single point in VASP (80 atoms): 1,651 s on 32 vCPUs (AMD EPYC).", "PBEsol relaxation in VASP, 4 runs (20 atoms): 103 to 316 s each on 16 vCPUs (AMD EPYC, Intel Xeon).", "PBEsol forces on displaced atoms in VASP, 4 runs (20 atoms): 582 to 1,289 s each on 16 vCPUs (AMD EPYC).", "r²SCAN+rVV10 relaxation in VASP, 3 runs (20 atoms): 293 to 1,237 s each on 16 vCPUs (AMD EPYC).", "PBEsol permittivity and Born charges by perturbation theory in VASP, 2 runs (20 atoms): 872 to 1,308 s each on 16 vCPUs (AMD EPYC).", "r²SCAN+rVV10 forces on displaced atoms in VASP, 6 runs (20 atoms): 498 to 1,066 s each on 16 vCPUs (AMD EPYC, Intel Xeon).", "LDA relaxation in VASP, 2 runs (20 atoms): 141 to 856 s each on 16 vCPUs (AMD EPYC).", "LDA forces on displaced atoms in VASP, 4 runs (20 atoms): 135 to 623 s each on 16 vCPUs (AMD EPYC).", "PBEsol levels on a fine mesh in VASP, 2 runs (20 atoms): 107 to 176 s each on 16 vCPUs (AMD EPYC, Intel Xeon)."]}